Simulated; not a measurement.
{"film": "amorphous In–Zn oxide (In:Zn = 1:1)", "defect": "an oxygen vacancy", "series": "Oxygen vacancies in amorphous In–Zn oxide (In:Zn = 1:1), from site to site", "method": "Plane-wave PAW DFT in our DFT code, at the one k-point (¼, ¼, ¼) and at the film's own fixed lattice. r²SCAN found the structures, with the middle of a smooth cutoff at 330 eV in the searches and then at 540 eV. HSE06, DD-PBE0 and HISS are single points at those structures, at 510 eV. DD-PBE0 has 1/ε∞ = 0.248 of exact exchange, by the film's calculated ε∞, and HISS is a double range-separated hybrid. An even number of electrons was relaxed without spin, and then tested for a lower magnetic state in r²SCAN, but in the hybrids only at saddles with a narrow gap. \"HSE06, relaxed\" is no single point, but has each structure converged again in HSE06. At each charge DFT relaxed starting structures about the site, and for a full shell that stayed there a learned potential proposed more. The lowest form at the site was taken, which needn't be the lowest in the cell. Where hops were searched, it then settled, step by step, into any lower minimum that it reaches with its electrons kept, either over less than 0.2 eV or, if that minimum is no hop away, by a way no higher than its lowest hop. Values are for the settled form unless they say otherwise. A vacancy lies at that O site of the perfect film which is left over when all O are matched to those by the least movement, so it can move while trapped electrons stay on some of the same metals. An ionised one often settles at another site, and its main level then includes that move. Annealing, which wasn't done, would let an ionised one find lower sites and the glass close up further about it, and so raise its levels. A hop moves an O or H by over 1.5 Å to another site, or changes what an H is bonded to. It keeps any trapped electrons at every minimum and saddle on its way, and in r²SCAN has a barrier back of at least 0.15 eV. Its barrier is r²SCAN's highest saddle over the start, with no zero-point energy or correction for images. Where it has several, those within 0.1 eV of that one were tested too, and some lower ones, as where its prefactor is large. Its rate adds the waiting time over any of them that lengthens the wait by a quarter or more in some method. An untested one may still be the slowest. A rate is along that one way, and counts no time in any minimum but the start. A hop's end may fall further. A single hop may be undone, so these aren't the activation energies of diffusion. Climbing-image nudged elastic bands (NEBs) ran towards the likeliest neighbouring minima. A saddle was sought at each hump, and any that converged was relaxed down both sides, until saddles, or NEBs with no hump, joined the two ends, or a few rounds had run. The lowest hops found are given, with each sort of end in turn. Rates are from harmonic transition-state theory with quantum modes and no thermal expansion, times Skodje and Truhlar's tunnelling factor for a parabolic barrier. A prefactor is one saddle's rate divided by exp(−barrier/kT), so it includes the zero-point energy, which the barrier leaves out. Every method's rate has r²SCAN's prefactor, in which any other mode within 15 cm⁻¹ of zero counts as 15. The modes are the whole cell's, at the lower cutoff. Structures and charges are r²SCAN's. In, Ga and Zn count as bonded to O within 2.65, 2.35 and 2.5 Å, and to H within 2.45, 2.2 and 2.25. A bond to O is broken or made if it passes that by 0.15 Å on both sides. Coordinates are in Å from the O, the vacant site, the H or the middle of two H.", "film's_making": "The film is modelled by 7 cubic, periodic and stoichiometric cells of 162 atoms, with no surface and no hydrogen of their own. A learned potential cooled each from a melt, at 10 K/ps from 1,900 to 700 K, at no pressure. 5 more of this film's cells were dropped for beginning to crystallise. r²SCAN relaxed the cells to zero pressure, though a cube keeps a shear stress of about 1 GPa, and aged them: it put a vacancy (neutral, and +2) or a proton at each O, or a hydride beside each metal atom, relaxed, undid that and relaxed again, and kept any form that was over 0.04 eV lower with no O–O or metal–metal bond. A wider search can still find lower ones. A sputtered or ALD film isn't made so, and its structure may differ.", "known_errors": "At 34 sites r²SCAN's search was repeated with twice the effort and another seed. Of their 50 lowest barriers, 37 stayed within 0.05 eV. The rest moved by a median of 24%, and three several-fold, mostly as the defect began in another form. At the full cutoff and with opposite finite differences, 12 hops' r²SCAN prefactors moved by 0.08 of a decade (root mean square; 20%), but the harmonic approximation itself wasn't tested. Converged again in cells eight times as large, in r²SCAN at the lower cutoff, 61 barriers moved by 0.10 eV (root mean square; 12% of their mean), and most where the defect rearranges the film widely. Nine more had saddles whose filled level lay over r²SCAN's conduction edge or within 0.3 eV of it, and at least four of those ionised. Even with their electrons kept at the defect, the nine fell by 25% on average (17% in HSE06 at those structures), and two by over 75%. At the same structures, 31 r²SCAN barriers differed in VASP by 0.05 eV (root mean square; 6%). Against the RPA at the same structures, 36 barriers of defects with H were on average 12% lower in r²SCAN, and 7 to 8% in HSE06 and DD-PBE0, while HISS's scattered by 12%. For 24 of bare vacancies, the root mean square difference was 5% in HSE06 and DD-PBE0, 10% in r²SCAN and 14% in HISS. ", "lab_check": "We found no measured barrier or rate that is known to be this defect's, so these values are unchecked. Models of films' anneals and transistors' drift that were built on like calculations have missed their tests against measurements.", "cell": {"atoms": "In36 Zn36 O90", "side_Å": 12.78, "film's_density_g/cm³": 6.32}, "site": "cell 6, site 132 (InZn3), an O that was chosen at random, apart from its cell's others", "charges": [{"charge": "+2", "start": {"vacant_O_site_in_the_perfect_film,_which_isn't_the_chosen_one": {"its_metals_(and_how_many_O_each_has)": "Zn at 1.95 Å (4 O), Zn at 2.00 Å (5 O), In at 2.20 Å (6 O), In at 2.35 Å (6 O)", "Bader_charge_e": -1.29, "electron's_potential_energy_over_the_mean_at_O_eV": 0.26}}, "search": "21 relaxations at neighbouring places, 73 NEBs and 62 saddles", "hops": [{"hop": "the vacancy moves", "saddles_on_the_way": 1, "film's_change": {"furthest_move": "O by 2.32 Å", "move_over_0.5_Å": "4 O, 1 Zn and 1 In", "bonds_broken": "3 In–O and 2 Zn–O", "bonds_made": "2 In–O and 3 Zn–O"}, "saddle": {"its_unstable_mode_moves_most": "O", "moving_O's_metals": "Zn at 1.96 Å (5 O), In at 2.07 Å (5 O), In at 2.09 Å (5 O)", "atoms_within_3.5_Å_of_the_moving_O_xyz": "O 0.00 0.00 0.00; Zn 0.34 -1.82 0.63; In 1.61 0.91 0.92; In -2.08 0.15 0.04; O -1.90 -1.92 0.59; O 2.40 -1.08 1.00; O 1.47 2.62 -0.28; Zn -0.50 2.95 -0.72; O -2.24 2.03 -0.84; Zn 1.31 -1.48 -2.47; O 1.31 0.53 3.00; O 0.15 -2.07 2.69; O -2.80 -0.64 -1.85; O -0.30 -2.50 -2.37", "imaginary_wavenumber_cm⁻¹": 33}, "end": {"metals_about_the_emptied_site": "In3"}, "end_over_the_start_eV": {"r²SCAN": 0.33, "HSE06": 0.29, "DD-PBE0": 0.3, "HISS": 0.26, "HSE06, relaxed": 0.31}, "barrier_eV": {"r²SCAN": 0.48, "HSE06": 0.47, "DD-PBE0": 0.47, "HISS": 0.4, "HSE06, relaxed": 0.48}, "barrier's_range_across_methods": {"eV": 0.08, "percent_of_their_mean": 18}, "zero-point_change_eV": 0.03, "rates": {"100 °C": {"prefactor_THz": 1.4, "log10_of_the_rate_per_second": {"r²SCAN": 5.6, "HSE06": 5.8, "DD-PBE0": 5.8, "HISS": 6.7, "HSE06, relaxed": 5.7}, "range_in_decades": 1.1}, "250 °C": {"prefactor_THz": 1.6, "log10_of_the_rate_per_second": {"r²SCAN": 7.5, "HSE06": 7.7, "DD-PBE0": 7.7, "HISS": 8.3, "HSE06, relaxed": 7.6}, "range_in_decades": 0.8}, "400 °C": {"prefactor_THz": 1.7, "log10_of_the_rate_per_second": {"r²SCAN": 8.6, "HSE06": 8.7, "DD-PBE0": 8.7, "HISS": 9.2, "HSE06, relaxed": 8.7}, "range_in_decades": 0.6}}}, {"hop": "the vacancy moves", "saddles_on_the_way": 1, "film's_change": {"furthest_move": "O by 2.06 Å", "move_over_0.5_Å": "3 O, 1 In and 1 Zn", "bonds_broken": "1 In–O and 4 Zn–O", "bonds_made": "4 In–O and 2 Zn–O"}, "saddle": {"its_unstable_mode_moves_most": "O", "moving_O's_metals": "Zn at 1.84 Å (3 O), Zn at 1.98 Å (5 O), In at 2.09 Å (5 O)", "atoms_within_3.5_Å_of_the_moving_O_xyz": "O 0.00 0.00 0.00; Zn 1.71 0.01 -0.69; Zn 0.13 0.26 1.96; In -2.08 -0.04 -0.07; O -1.93 0.19 2.00; O 0.47 -1.81 2.12; Zn -0.44 0.32 -2.85; O 0.89 2.40 1.43; O -2.03 -0.56 -2.08; In 0.74 -2.95 0.43; O 1.69 0.14 -2.59; O -0.35 2.22 -2.18; O 3.12 -0.54 0.47; In -0.27 3.21 -0.17", "imaginary_wavenumber_cm⁻¹": 101}, "end": {"metals_about_the_emptied_site": "In2Zn2"}, "end_over_the_start_eV": {"r²SCAN": 0.04, "HSE06": 0.24, "DD-PBE0": 0.23, "HISS": 0.5}, "barrier_eV": {"r²SCAN": 0.74, "HSE06": 0.78, "DD-PBE0": 0.78, "HISS": 0.82, "HSE06, relaxed": 0.77}, "barrier's_range_across_methods": {"eV": 0.08, "percent_of_their_mean": 11}, "zero-point_change_eV": -0.04, "rates": {"100 °C": {"prefactor_THz": 350.0, "log10_of_the_rate_per_second": {"r²SCAN": 4.6, "HSE06": 4.0, "DD-PBE0": 4.0, "HISS": 3.4, "HSE06, relaxed": 4.1}, "range_in_decades": 1.1}, "250 °C": {"prefactor_THz": 350.0, "log10_of_the_rate_per_second": {"r²SCAN": 7.4, "HSE06": 7.0, "DD-PBE0": 7.0, "HISS": 6.6, "HSE06, relaxed": 7.1}, "range_in_decades": 0.8}, "400 °C": {"prefactor_THz": 350.0, "log10_of_the_rate_per_second": {"r²SCAN": 9.0, "HSE06": 8.7, "DD-PBE0": 8.7, "HISS": 8.4, "HSE06, relaxed": 8.8}, "range_in_decades": 0.6}}, "notes": ["At the end, relaxing in HSE06 led to another structure, with a move of 0.6 Å, so that has no value."]}, {"hop": "the vacancy moves", "saddles_on_the_way": 1, "at_the_highest": "a rearrangement on the way", "film's_change": {"furthest_move": "O by 2.79 Å", "move_over_0.5_Å": "4 O and 4 Zn", "bonds_broken": "3 In–O and 7 Zn–O", "bonds_made": "3 In–O and 6 Zn–O"}, "saddle": {"its_unstable_mode_moves_most": "O", "moving_O's_metals": "Zn at 1.92 Å (3 O), Zn at 1.94 Å (4 O), In at 2.17 Å (5 O)", "atoms_within_3.5_Å_of_the_moving_O_xyz": "O 0.00 0.00 0.00; Zn 0.68 -0.62 1.68; Zn -0.52 -0.03 -1.87; In -2.03 0.11 0.77; O -2.30 -0.88 -1.27; O -1.02 -0.92 2.42; Zn -0.08 -2.85 0.25; O 2.63 1.23 -1.06; Zn 3.19 -0.32 0.15; Zn 1.49 2.76 -0.81; O 2.49 -0.68 1.99; O -2.55 2.03 0.16; O -0.10 -2.83 -1.66; O 0.92 -0.42 -3.21", "imaginary_wavenumber_cm⁻¹": 82}, "end": {"metals_about_the_emptied_site": "InZn3"}, "end_over_the_start_eV": {"r²SCAN": 0.17, "HSE06": 0.16, "DD-PBE0": 0.16, "HISS": 0.09, "HSE06, relaxed": 0.16}, "barrier_eV": {"r²SCAN": 0.84, "HSE06": 0.87, "DD-PBE0": 0.87, "HISS": 0.83, "HSE06, relaxed": 0.87}, "barrier's_range_across_methods": {"eV": 0.04, "percent_of_their_mean": 4}, "zero-point_change_eV": 0.0, "rates": {"100 °C": {"prefactor_THz": 17.0, "log10_of_the_rate_per_second": {"r²SCAN": 1.9, "HSE06": 1.5, "DD-PBE0": 1.5, "HISS": 2.0, "HSE06, relaxed": 1.5}, "range_in_decades": 0.5}, "250 °C": {"prefactor_THz": 19.0, "log10_of_the_rate_per_second": {"r²SCAN": 5.2, "HSE06": 4.9, "DD-PBE0": 4.9, "HISS": 5.2, "HSE06, relaxed": 4.9}, "range_in_decades": 0.3}, "400 °C": {"prefactor_THz": 20.0, "log10_of_the_rate_per_second": {"r²SCAN": 7.0, "HSE06": 6.8, "DD-PBE0": 6.8, "HISS": 7.1, "HSE06, relaxed": 6.8}, "range_in_decades": 0.3}}}]}, {"charge": "0", "start": {"vacant_O_site_in_the_perfect_film": {"its_metals_(and_how_many_O_each_has)": "Zn at 2.04 Å (4 O), Zn at 2.08 Å (4 O), Zn at 2.11 Å (5 O), In at 2.14 Å (6 O)", "Bader_charge_e": -1.3, "electron's_potential_energy_over_the_mean_at_O_eV": -0.16}, "trapped_electrons": {"of_the_highest_filled_level": "In with 5 O has 21% (and gains 0.72 e), Zn with 3 O has 10% (and gains 0.27 e)", "closest_of_those_metals": "In–Zn at 2.95 Å, against 3.25 in the perfect film"}}, "search": "14 relaxations at neighbouring places, 16 NEBs and 15 saddles", "ionising": "It can give electrons to the conduction band. In r²SCAN the lowest such way found has its top 0.44 eV over the start. That is only an upper bound, and has no rate, since the band lies well over its true edge at this k-point. That way is lower than any hop that was found at this charge, so in r²SCAN it would probably ionise first.", "hops": [{"hop": "the O about it rearrange, while its electrons stay on the same two metals", "saddles_on_the_way": 1, "film's_change": {"furthest_move": "O by 2.20 Å", "move_over_0.5_Å": "2 O and 1 Zn", "bonds_broken": "1 In–O and 2 Zn–O", "bonds_made": "1 In–O and 1 Zn–O"}, "saddle": {"its_unstable_mode_moves_most": "O", "moving_O's_metals": "In at 2.01 Å (5 O), In at 2.08 Å (4 O), Zn at 2.25 Å (5 O)", "atoms_within_3.5_Å_of_the_moving_O_xyz": "O 0.00 0.00 0.00; In 1.56 -1.26 0.16; In -1.50 0.86 1.16; Zn -1.20 -1.25 -1.44; O -2.53 -0.64 -0.05; O 2.65 0.38 -0.47; O 0.52 -2.18 -1.68; In 1.80 2.07 0.64; O 1.09 1.24 2.39", "imaginary_wavenumber_cm⁻¹": 87}, "end": {"trapped_electrons": {"of_the_highest_filled_level": "Zn with 3 O has 15% (and gains 0.43 e), In with 4 O has 13% (and gains 0.47 e), Zn with 3 O has 4% (and gains 0.11 e)", "closest_of_those_metals": "Zn–Zn at 2.65 Å, against 2.66 in the perfect film"}, "metals_about_the_emptied_site": "In3Zn"}, "end_over_the_start_eV": {"r²SCAN": 1.51, "HSE06": 1.59, "DD-PBE0": 1.61, "HISS": 1.7, "HSE06, relaxed": 1.56}, "barrier_eV": {"r²SCAN": 1.73, "HSE06": 1.78, "DD-PBE0": 1.79, "HISS": 1.9, "HSE06, relaxed": 1.76}, "barrier's_range_across_methods": {"eV": 0.17, "percent_of_their_mean": 10}, "zero-point_change_eV": -0.01, "rates": {"100 °C": {"prefactor_THz": 18.0, "log10_of_the_rate_per_second": {"HSE06": -10.8, "DD-PBE0": -10.9, "HISS": -12.4, "HSE06, relaxed": -10.5}, "range_in_decades": 1.9}, "250 °C": {"prefactor_THz": 19.0, "log10_of_the_rate_per_second": {"HSE06": -3.9, "DD-PBE0": -4.0, "HISS": -5.1, "HSE06, relaxed": -3.7}, "range_in_decades": 1.4}, "400 °C": {"prefactor_THz": 19.0, "log10_of_the_rate_per_second": {"HSE06": -0.1, "DD-PBE0": -0.1, "HISS": -1.0, "HSE06, relaxed": 0.1}, "range_in_decades": 1.1}}, "notes": ["At the saddle, in r²SCAN, the highest filled level lies over the conduction edge or within 0.3 eV of it, so in a larger cell the band may take its electrons.", "At the end, in r²SCAN, the highest filled level lies over the conduction edge or within 0.3 eV of it, so in a larger cell the band may take its electrons."]}], "notes": ["At the start, in r²SCAN, the highest filled level lies over the conduction edge or within 0.3 eV of it, so in a larger cell the band may take its electrons."]}], "note_on_the_runs": "A run of rough relaxations has up to four, with the time of all and the steps of the longest.", "run_times": ["rough r²SCAN relaxations of a search, in our DFT code, 11 runs (161 atoms): 86 to 741 s each on 8 vCPUs (AMD EPYC, Intel Xeon).", "rough r²SCAN bands, with their saddles and descents, in our DFT code, 89 runs (161 atoms): 91 to 1,206 s each on 8 vCPUs (AMD EPYC, Intel Xeon).", "r²SCAN saddle search and single point, in our DFT code, 5 runs (161 atoms): 170 to 468 s each on 8 vCPUs (AMD EPYC).", "single points in HSE06, DD-PBE0, HISS, with the search for lower states, in our DFT code, 8 runs (161 atoms): 35 to 85 s each on one H200.", "HSE06 saddle search and single point, in our DFT code, 4 runs (161 atoms): 24 to 53 s each on one H200.", "r²SCAN relaxation and single point, in our DFT code, 4 runs (161 atoms): 142 to 203 s each on 8 vCPUs (AMD EPYC).", "HSE06 relaxation and single point, in our DFT code, 4 runs (161 atoms): 18 to 22 s each on one H200.", "the whole cell's rough r²SCAN force constants, by finite differences, in our DFT code, 6 runs (161 atoms): 143 to 162 s each on one H200."]}